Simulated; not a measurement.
{"capacitor": "A film of polar (Pca2₁) HfO₂ (001), 8 cation planes thick, at the polar bulk's lattice, between Re(0001) electrodes", "model": "It's a periodic stack at 0 K, which starts as one domain with abrupt, coherent interfaces, though the search may move their outermost anions. One slab of the electrode joins the film's top to the next image's bottom, which shorts the capacitor. The cell's area is 26.2 Å², each plane has 2 of the film's cations, and the electrodes are strained onto it. Unless a change is named, the film starts stoichiometric, with each face ending in half of a plane of O, one for each outermost cation. Polarisation is counted from the cubic fluorite's, with every O kept between its two planes of cations.", "method": "Plane-wave PAW DFT in VASP 6.6.1 at 520 eV, with 6 irreducible k-points, Gaussian smearing of 0.15 eV and no spin. For each face the learned potential PET-MAD proposed structures, from a basin-hopping search of the registry and the outermost atoms' places, at one orientation of the electrode. Where it found several low ones, they were ranked by three DFT steps each, in a film of 6 cation planes whose middle was held as in the bulk. The whole stack's atoms and its third cell vector were then relaxed in r²SCAN+rVV10, with PET-MAD proposing the steps. Every other method is a single point on that structure. A barrier is the distance from the Fermi level to the film's band edge, extrapolated to its outermost cations along the straight line of the electrostatic potential at its middle's atoms, whose slope is the field. In a polar (001) fluorite that line is fitted with a tail from each face, which falls to 31% a plane, so its field is the one that the middle would have without the faces' distortions. r²SCAN+rVV10's edges are those of a crystal that repeats the film's middle, on a Γ-centred mesh and without spin–orbit coupling. Each other method's edges are those, moved by its difference from r²SCAN+rVV10 in the bulk. r²SCAN+rVV10, PBEsol, LDA and RPBE, whose gaps are too small, are each self-consistent in the whole stack, as is TASK, whose gap is wider. The values with HSE06's edges keep r²SCAN+rVV10's potential and Fermi level in the stack. Here HSE06 is also self-consistent in the whole stack, electrode included, on a coarser mesh of 2 irreducible k-points. Its difference from r²SCAN+rVV10 on that mesh is added to r²SCAN+rVV10's values on the usual one. A hybrid isn't reliable in metals, so neither HSE06 value is a reference for the other. As a second code, Quantum ESPRESSO 7.5 repeats PBEsol on the same structure and k-points, with PseudoDojo's norm-conserving pseudopotentials at 84 Ry.", "known_errors": "These ideal interfaces miss our marks against measured ones, which are rough, oxidised and full of defects. Our 52 barriers with HSE06's edges are a mean of 0.6 eV (28%) off, counting three that we couldn't calculate as wholly wrong, and their changes between electrodes 0.47 eV (94%), with 71% of signs right. In GaN the Fermi level always came out too near the valence band, by up to 1.2 eV. In our own tests, HSE06 in the whole stack differed from its edges alone by a mean of 0.15 eV, and by up to 0.7 (25%). An electrode twice as thick moved two stacks' barriers by up to 0.07 eV (3%), and Quantum ESPRESSO matched VASP's PBEsol barriers to a mean of 0.01 eV (under 1%). Faces of nearly the same energy can have very different barriers, and the search can miss a lower one. Between HfO₂, Hf₀.₅Zr₀.₅O₂ and ZrO₂ on one electrode, beyond the usual shift between those films, 30% of the barriers differed by over 0.25 eV (14% of their mean), and the worst by 2.5 eV, which can reverse the change on switching. So such a difference may come from the face that was found, and not from the film or electrode.", "numerical_checks": "The relaxation took 7 DFT points, and left a largest force of 0.027 eV/Å. With the faces' tails fitted, r²SCAN+rVV10's voltage across the film, as the top's barrier less the bottom's, is 1.35 V, where a plain line gives 1.07. A single point with spin ended with no moment over 0.05 µB. A finer k-mesh moves PBEsol's barriers by up to 0.012 eV (0.3% of its gap), and the voltage across the film from 1.264 to 1.250 V (by 1%).", "doubts": ["The electrode is strained by up to 5.3%."], "the_film's_bulk": {"lattice": "stress-free", "atoms_in_its_cell": 12, "that_cell's_r²SCAN+rVV10_edges_A": [5.221, 5.012, 5.035], "angles_deg": [90.0, 90.0, 90.0], "gaps_eV": {"r²SCAN+rVV10": 4.95, "PBEsol": 4.36, "LDA": 4.28, "RPBE": 4.54, "TASK": 5.82, "HSE06": 6.12}, "the_polar_phase's_r²SCAN+rVV10_polarisation_across_the_film_uC_per_cm2": 54.8, "its_PBEsol_optical_permittivity": 5.0}, "the_electrodes": {"crystal": "hcp Re", "face": "Re(0001)", "r²SCAN+rVV10_bulk_a_b_c_A": [2.756, 2.756, 4.456], "principal_strains_to_fit_the_film_percent": [5.0, -5.3], "atomic_planes": 6, "atoms_in_its_first_plane": {"Re": 4}}, "outcome_polarised_upwards": "It stays polar, with 119% of the bulk's polarisation across its middle.", "barriers_at_the_bottom_and_top_eV": {"HSE06's edges on r²SCAN+rVV10's line-up": {"for_electrons": [1.89, 3.24], "for_holes": [4.32, 2.97]}, "r²SCAN+rVV10": {"for_electrons": [1.47, 2.82], "for_holes": [3.57, 2.22]}, "PBEsol": {"for_electrons": [1.25, 2.51], "for_holes": [3.21, 1.95]}, "LDA": {"for_electrons": [1.18, 2.41], "for_holes": [3.2, 1.97]}, "RPBE": {"for_electrons": [1.36, 2.64], "for_holes": [3.28, 2.0]}, "TASK": {"for_electrons": [1.91, 3.36], "for_holes": [4.0, 2.56]}, "HSE06 in the whole stack": {"for_electrons": [1.82, 3.3], "for_holes": [4.4, 2.91]}, "PBEsol in Quantum ESPRESSO": {"for_electrons": [1.28, 2.53], "for_holes": [3.21, 1.96]}}, "upward_field_in_the_film_MV_per_cm": {"r²SCAN+rVV10": 7.7, "PBEsol": 7.2, "LDA": 7.0, "RPBE": 7.3, "TASK": 8.3, "HSE06 in the whole stack": 8.5, "PBEsol in Quantum ESPRESSO": 7.2}, "barriers_on_the_coarser_mesh_eV": {"r²SCAN+rVV10": {"for_electrons": [1.58, 2.78], "for_holes": [3.46, 2.26]}, "HSE06": {"for_electrons": [1.93, 3.26], "for_holes": [4.28, 2.95]}}, "run_times": ["search for an interface's structure with the learned potential PET-MAD, 2 runs (48 atoms): 251 to 332 s each on 32 vCPUs (AMD EPYC, Intel Xeon).", "first relaxation of a capacitor with the learned potential PET-MAD, 5 runs (60 to 72 atoms): 14 to 20 s each on 8 vCPUs (AMD EPYC).", "PBEsol single points of a capacitor, and of a crystal that repeats its film's middle, in Quantum ESPRESSO (72 atoms): 1,268 s on 32 vCPUs (AMD EPYC)."]}